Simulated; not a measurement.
{"film": "amorphous InGaZnO₄ of low density (5.53 g/cm³)", "defect": "an oxygen vacancy", "series": "Oxygen vacancies in amorphous InGaZnO₄ of low density (5.53 g/cm³), from site to site", "method": "Plane-wave PAW DFT in our DFT code, at the one k-point (¼, ¼, ¼) and at the film's own fixed lattice. r²SCAN found the structures, with the middle of a smooth cutoff at 330 eV in the searches and then at 540 eV. HSE06, DD-PBE0 and HISS are single points at those structures, at 510 eV. DD-PBE0 has 1/ε∞ = 0.292 of exact exchange, by the film's calculated ε∞, and HISS is a double range-separated hybrid. An even number of electrons was relaxed without spin, and then tested for a lower magnetic state in r²SCAN, but in the hybrids only at saddles with a narrow gap. \"HSE06, relaxed\" is no single point, but has each structure converged again in HSE06. At each charge DFT relaxed starting structures about the site, and for a full shell that stayed there a learned potential proposed more. The lowest form at the site was taken, which needn't be the lowest in the cell. Where hops were searched, it then settled, step by step, into any lower minimum that it reaches with its electrons kept, either over less than 0.2 eV or, if that minimum is no hop away, by a way no higher than its lowest hop. Values are for the settled form unless they say otherwise. A vacancy lies at that O site of the perfect film which is left over when all O are matched to those by the least movement, so it can move while trapped electrons stay on some of the same metals. An ionised one often settles at another site, and its main level then includes that move. Annealing, which wasn't done, would let an ionised one find lower sites and the glass close up further about it, and so raise its levels. A hop moves an O or H by over 1.5 Å to another site, or changes what an H is bonded to. It keeps any trapped electrons at every minimum and saddle on its way, and in r²SCAN has a barrier back of at least 0.15 eV. Its barrier is r²SCAN's highest saddle over the start, with no zero-point energy or correction for images. Where it has several, those within 0.1 eV of that one were tested too, and some lower ones, as where its prefactor is large. Its rate adds the waiting time over any of them that lengthens the wait by a quarter or more in some method. An untested one may still be the slowest. A rate is along that one way, and counts no time in any minimum but the start. A hop's end may fall further. A single hop may be undone, so these aren't the activation energies of diffusion. Climbing-image nudged elastic bands (NEBs) ran towards the likeliest neighbouring minima. A saddle was sought at each hump, and any that converged was relaxed down both sides, until saddles, or NEBs with no hump, joined the two ends, or a few rounds had run. The lowest hops found are given, with each sort of end in turn. Rates are from harmonic transition-state theory with quantum modes and no thermal expansion, times Skodje and Truhlar's tunnelling factor for a parabolic barrier. A prefactor is one saddle's rate divided by exp(−barrier/kT), so it includes the zero-point energy, which the barrier leaves out. Every method's rate has r²SCAN's prefactor, in which any other mode within 15 cm⁻¹ of zero counts as 15. The modes are the whole cell's, at the lower cutoff. Structures and charges are r²SCAN's. In, Ga and Zn count as bonded to O within 2.65, 2.35 and 2.5 Å, and to H within 2.45, 2.2 and 2.25. A bond to O is broken or made if it passes that by 0.15 Å on both sides. Coordinates are in Å from the O, the vacant site, the H or the middle of two H.", "film's_making": "The film is modelled by 8 cubic, periodic and stoichiometric cells of 168 atoms, with no surface and no hydrogen of their own. A learned potential cooled each from a melt, at 10 K/ps from 1,900 to 700 K, in a swollen box that it then released, which left it less dense, with wider voids. r²SCAN relaxed the cells to zero pressure, though a cube keeps a shear stress of about 1 GPa, and aged them: it put a vacancy (neutral, and +2) or a proton at each O, or a hydride beside each metal atom, relaxed, undid that and relaxed again, and kept any form that was over 0.04 eV lower with no O–O or metal–metal bond. A wider search can still find lower ones. A sputtered or ALD film isn't made so, and its structure may differ.", "known_errors": "At 34 sites r²SCAN's search was repeated with twice the effort and another seed. Of their 50 lowest barriers, 37 stayed within 0.05 eV. The rest moved by a median of 24%, and three several-fold, mostly as the defect began in another form. At the full cutoff and with opposite finite differences, 12 hops' r²SCAN prefactors moved by 0.08 of a decade (root mean square; 20%), but the harmonic approximation itself wasn't tested. Converged again in cells eight times as large, in r²SCAN at the lower cutoff, 61 barriers moved by 0.10 eV (root mean square; 12% of their mean), and most where the defect rearranges the film widely. Nine more had saddles whose filled level lay over r²SCAN's conduction edge or within 0.3 eV of it, and at least four of those ionised. Even with their electrons kept at the defect, the nine fell by 25% on average (17% in HSE06 at those structures), and two by over 75%. At the same structures, 31 r²SCAN barriers differed in VASP by 0.05 eV (root mean square; 6%). Against the RPA at the same structures, 36 barriers of defects with H were on average 12% lower in r²SCAN, and 7 to 8% in HSE06 and DD-PBE0, while HISS's scattered by 12%. For 24 of bare vacancies, the root mean square difference was 5% in HSE06 and DD-PBE0, 10% in r²SCAN and 14% in HISS. ", "lab_check": "We found no measured barrier or rate that is known to be this defect's, so these values are unchecked. Models of films' anneals and transistors' drift that were built on like calculations have missed their tests against measurements.", "cell": {"atoms": "In24 Ga24 Zn24 O96", "side_Å": 13.11, "film's_density_g/cm³": 5.53}, "site": "cell 1, site 158 (In2Ga), an O that was chosen at random, apart from its cell's others", "charges": [{"charge": "+2", "start": {"vacant_O_site_in_the_perfect_film": {"its_metals_(and_how_many_O_each_has)": "Ga at 1.82 Å (4 O), In at 2.08 Å (5 O), In at 2.20 Å (6 O)", "Bader_charge_e": -1.31, "electron's_potential_energy_over_the_mean_at_O_eV": 0.37}}, "search": "11 relaxations at neighbouring places, 22 NEBs and 19 saddles", "hops": [{"hop": "the vacancy moves", "saddles_on_the_way": 1, "film's_change": {"furthest_move": "O by 1.76 Å", "move_over_0.5_Å": "5 O, 1 Ga, 2 Zn and 2 In", "bonds_broken": "5 In–O, 1 Ga–O and 3 Zn–O", "bonds_made": "3 In–O, 1 Ga–O and 2 Zn–O"}, "saddle": {"its_unstable_mode_moves_most": "O", "moving_O's_metals": "Ga at 1.83 Å (4 O), Zn at 2.00 Å (5 O), In at 2.29 Å (5 O), Zn at 2.41 Å (5 O)", "atoms_within_3.5_Å_of_the_moving_O_xyz": "O 0.00 0.00 0.00; Ga -1.37 0.21 1.20; Zn 1.86 -0.15 0.74; In 0.36 1.17 -1.93; Zn -0.46 -2.20 -0.88; O 2.15 0.02 -1.66; O -0.22 -0.95 -2.61; O -2.84 0.23 -0.08; O 1.03 0.06 2.72; O -1.97 -1.41 1.93; Ga 1.62 -1.45 -2.55; O 3.01 1.43 0.43; O -2.13 1.58 2.14", "imaginary_wavenumber_cm⁻¹": 50}, "end": {"metals_about_the_emptied_site": "GaZn3"}, "end_over_the_start_eV": {"r²SCAN": -0.05, "HSE06": -0.24, "DD-PBE0": -0.26, "HISS": -0.39, "HSE06, relaxed": -0.27}, "barrier_eV": {"r²SCAN": 0.45, "HSE06": 0.39, "DD-PBE0": 0.4, "HISS": 0.42, "HSE06, relaxed": 0.4}, "barrier's_range_across_methods": {"eV": 0.05, "percent_of_their_mean": 13}, "repeats": [{"method": "Exact exchange with RPA correlation in our DFT code, on r²SCAN's orbitals, with a screening cutoff of 200 eV and at the same k-point and structures. The program warns of so coarse a mesh, but in one InGaZnO₄ cell a 2×2×2 one moved a level and two barriers by under 0.01 eV (about 1% of a barrier).", "barrier_eV": 0.39}], "zero-point_change_eV": -0.01, "rates": {"100 °C": {"prefactor_THz": 57.0, "log10_of_the_rate_per_second": {"r²SCAN": 7.7, "HSE06": 8.4, "DD-PBE0": 8.4, "HISS": 8.0, "HSE06, relaxed": 8.3}, "range_in_decades": 0.7}, "250 °C": {"prefactor_THz": 59.0, "log10_of_the_rate_per_second": {"r²SCAN": 9.5, "HSE06": 10.0, "DD-PBE0": 10.0, "HISS": 9.7, "HSE06, relaxed": 9.9}, "range_in_decades": 0.5}, "400 °C": {"prefactor_THz": 61.0, "log10_of_the_rate_per_second": {"r²SCAN": 10.4, "HSE06": 10.8, "DD-PBE0": 10.8, "HISS": 10.6, "HSE06, relaxed": 10.8}, "range_in_decades": 0.4}}}, {"hop": "the vacancy moves", "saddles_on_the_way": 2, "film's_change": {"furthest_move": "O by 3.39 Å", "move_over_0.5_Å": "5 O, 1 Ga, 1 In and 1 Zn", "bonds_broken": "3 In–O, 3 Ga–O and 5 Zn–O", "bonds_made": "3 In–O, 3 Ga–O and 2 Zn–O"}, "saddle": {"its_unstable_mode_moves_most": "O", "moving_O's_metals": "Ga at 1.80 Å (4 O), In at 2.00 Å (4 O)", "atoms_within_3.5_Å_of_the_moving_O_xyz": "O 0.00 0.00 0.00; Ga -1.01 -1.47 -0.25; In 1.44 0.89 -1.05; Ga 1.75 -0.61 1.88; O 2.65 -0.45 0.08; O -2.25 -1.11 1.08; O 0.16 -2.91 -0.57; O 0.94 2.88 -0.53; Zn 2.10 -2.40 -0.44; O 0.63 0.05 3.17; O 1.38 -2.41 1.74; O -2.39 -1.96 -1.41", "imaginary_wavenumber_cm⁻¹": 75}, "end": {"metals_about_the_emptied_site": "InGaZn"}, "end_over_the_start_eV": {"r²SCAN": 0.41, "HSE06": 0.4, "DD-PBE0": 0.44, "HISS": 0.48, "HSE06, relaxed": 0.41}, "barrier_eV": {"r²SCAN": 1.37, "HSE06": 1.36, "DD-PBE0": 1.4, "HISS": 1.47, "HSE06, relaxed": 1.36}, "barrier's_range_across_methods": {"eV": 0.12, "percent_of_their_mean": 8}, "zero-point_change_eV": -0.02, "rates": {"100 °C": {"prefactor_THz": 8.5, "log10_of_the_rate_per_second": {"r²SCAN": -5.5, "HSE06": -5.4, "DD-PBE0": -6.0, "HISS": -6.9, "HSE06, relaxed": -5.4}, "range_in_decades": 1.6}, "250 °C": {"prefactor_THz": 8.1, "log10_of_the_rate_per_second": {"r²SCAN": -0.2, "HSE06": -0.2, "DD-PBE0": -0.6, "HISS": -1.3, "HSE06, relaxed": -0.2}, "range_in_decades": 1.1}, "400 °C": {"prefactor_THz": 8.0, "log10_of_the_rate_per_second": {"r²SCAN": 2.7, "HSE06": 2.7, "DD-PBE0": 2.4, "HISS": 1.9, "HSE06, relaxed": 2.8}, "range_in_decades": 0.9}}}, {"hop": "the vacancy moves", "saddles_on_the_way": 1, "film's_change": {"furthest_move": "O by 1.69 Å", "move_over_0.5_Å": "5 O, 1 Ga and 1 Zn", "bonds_broken": "3 In–O, 2 Ga–O and 2 Zn–O", "bonds_made": "2 In–O, 2 Ga–O and 3 Zn–O"}, "saddle": {"its_unstable_mode_moves_most": "O", "moving_O's_metals": "In at 2.03 Å (5 O), In at 2.07 Å (6 O)", "atoms_within_3.5_Å_of_the_moving_O_xyz": "O 0.00 0.00 0.00; In 1.79 -0.55 -0.77; In -2.02 -0.43 -0.17; Ga -0.18 -1.42 2.51; O -1.73 -1.70 1.59; O 1.05 -2.76 -0.97; O 3.01 1.06 -0.07; O -1.89 -2.14 -1.48; O -2.50 0.62 -2.12", "imaginary_wavenumber_cm⁻¹": 150}, "end": {"metals_about_the_emptied_site": "In3"}, "end_over_the_start_eV": {"r²SCAN": 0.76, "HSE06": 0.72, "DD-PBE0": 0.72, "HISS": 0.75, "HSE06, relaxed": 0.72}, "barrier_eV": {"r²SCAN": 1.61, "HSE06": 1.61, "DD-PBE0": 1.62, "HISS": 1.69, "HSE06, relaxed": 1.59}, "barrier's_range_across_methods": {"eV": 0.1, "percent_of_their_mean": 6}, "zero-point_change_eV": -0.02, "rates": {"100 °C": {"prefactor_THz": 130.0, "log10_of_the_rate_per_second": {"r²SCAN": -7.7, "HSE06": -7.6, "DD-PBE0": -7.8, "HISS": -8.7, "HSE06, relaxed": -7.3}, "range_in_decades": 1.4}, "250 °C": {"prefactor_THz": 130.0, "log10_of_the_rate_per_second": {"r²SCAN": -1.4, "HSE06": -1.4, "DD-PBE0": -1.5, "HISS": -2.2, "HSE06, relaxed": -1.2}, "range_in_decades": 1.0}, "400 °C": {"prefactor_THz": 140.0, "log10_of_the_rate_per_second": {"r²SCAN": 2.0, "HSE06": 2.1, "DD-PBE0": 2.0, "HISS": 1.5, "HSE06, relaxed": 2.2}, "range_in_decades": 0.8}}}]}, {"charge": "0", "start": {"vacant_O_site_in_the_perfect_film": {"its_metals_(and_how_many_O_each_has)": "Ga at 1.82 Å (4 O), In at 2.08 Å (5 O), In at 2.20 Å (6 O)", "Bader_charge_e": -1.31, "electron's_potential_energy_over_the_mean_at_O_eV": 0.37}, "trapped_electrons": {"of_the_highest_filled_level": "Ga with 3 O has 19% (and gains 0.62 e), In with 4 O has 18% (and gains 0.56 e)", "closest_of_those_metals": "Ga–In at 2.73 Å, against 3.50 in the perfect film"}}, "search": "12 relaxations at neighbouring places, 20 NEBs and 28 saddles", "ionising": "It can give electrons to the conduction band. In r²SCAN the lowest such way found has its top 0.65 eV over the start. That is only an upper bound, and has no rate, since the band lies well over its true edge at this k-point. That way is lower than any hop that was found at this charge, so in r²SCAN it would probably ionise first.", "hops": [{"hop": "the vacancy moves", "saddles_on_the_way": 2, "film's_change": {"furthest_move": "O by 2.44 Å", "move_over_0.5_Å": "2 O, 2 In and 1 Zn", "bonds_broken": "4 In–O and 1 Zn–O", "bonds_made": "1 In–O, 1 Ga–O and 2 Zn–O"}, "saddle": {"its_unstable_mode_moves_most": "O", "moving_O's_metals": "In at 2.07 Å (5 O), In at 2.12 Å (6 O), Ga at 2.30 Å (4 O)", "atoms_within_3.5_Å_of_the_moving_O_xyz": "O 0.00 0.00 0.00; In 1.79 -0.55 -0.87; In -2.07 -0.42 -0.15; Ga 0.13 -0.83 2.14; O -1.57 -1.60 1.62; O 1.09 -2.71 -1.00; In 2.19 1.03 2.02; O 3.01 1.04 -0.06; O -1.90 -2.11 -1.47; O -2.45 0.69 -2.05", "imaginary_wavenumber_cm⁻¹": 104}, "end": {"trapped_electrons": {"of_the_highest_filled_level": "In with 3 O has 21% (and gains 0.66 e), In with 5 O has 15% (and gains 0.47 e)", "closest_of_those_metals": "In–In at 2.93 Å, against 3.81 in the perfect film"}, "metals_about_the_emptied_site": "In3"}, "end_over_the_start_eV": {"r²SCAN": -0.32, "HSE06": -0.41, "DD-PBE0": -0.45, "HISS": -0.53, "HSE06, relaxed": -0.4}, "barrier_eV": {"r²SCAN": 1.21, "HSE06": 1.31, "DD-PBE0": 1.36, "HISS": 1.53, "HSE06, relaxed": 1.29}, "barrier's_range_across_methods": {"eV": 0.32, "percent_of_their_mean": 24}, "repeats": [{"method": "Exact exchange with RPA correlation in our DFT code, on r²SCAN's orbitals, with a screening cutoff of 200 eV and at the same k-point and structures. The program warns of so coarse a mesh, but in one InGaZnO₄ cell a 2×2×2 one moved a level and two barriers by under 0.01 eV (about 1% of a barrier).", "barrier_eV": 1.3}], "zero-point_change_eV": -0.05, "rates": {"100 °C": {"prefactor_THz": 140.0, "log10_of_the_rate_per_second": {"r²SCAN": -2.2, "HSE06": -3.5, "DD-PBE0": -4.3, "HISS": -6.6, "HSE06, relaxed": -3.3}, "range_in_decades": 4.3}, "250 °C": {"prefactor_THz": 120.0, "log10_of_the_rate_per_second": {"r²SCAN": 2.4, "HSE06": 1.5, "DD-PBE0": 0.9, "HISS": -0.7, "HSE06, relaxed": 1.7}, "range_in_decades": 3.1}, "400 °C": {"prefactor_THz": 120.0, "log10_of_the_rate_per_second": {"r²SCAN": 5.0, "HSE06": 4.3, "DD-PBE0": 3.8, "HISS": 2.6, "HSE06, relaxed": 4.4}, "range_in_decades": 2.4}}}]}], "note_on_the_runs": "A run of rough relaxations has up to four, with the time of all and the steps of the longest.", "run_times": ["rough r²SCAN relaxations of a search, in our DFT code, 6 runs (167 atoms): 255 to 379 s each on 8 vCPUs (AMD EPYC).", "rough r²SCAN bands, with their saddles and descents, in our DFT code, 42 runs (167 atoms): 112 to 2,772 s each on 8 vCPUs (AMD EPYC, Intel Xeon).", "r²SCAN saddle search and single point, in our DFT code, 5 runs (167 atoms): 302 to 485 s each on 8 vCPUs (AMD EPYC).", "single points in HSE06, DD-PBE0, HISS, with the search for lower states, in our DFT code, 8 runs (167 atoms): 41 to 119 s each on one H200.", "HSE06 saddle search and single point, in our DFT code, 4 runs (167 atoms): 41 to 70 s each on one H200.", "r²SCAN relaxation and single point, in our DFT code, 4 runs (167 atoms): 258 to 324 s each on 8 vCPUs (AMD EPYC).", "HSE06 relaxation and single point, in our DFT code, 4 runs (167 atoms): 21 to 28 s each on one H200.", "the whole cell's rough r²SCAN force constants, by finite differences, in our DFT code, 6 runs (167 atoms): 169 to 203 s each on one H200.", "single point with r²SCAN, then the RPA, in our DFT code, 4 runs (167 atoms): 96 to 103 s each on one H200.", "the whole cell's rough r²SCAN force constants, by finite differences, in our DFT code (167 atoms): 180 s on one H100.", "single points in r²SCAN, HSE06, DD-PBE0, HISS, with the search for lower states, in our DFT code, 2 runs (167 atoms): 40 to 44 s each on one H100."]}